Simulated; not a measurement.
{"formula": "Ca3Ni6PtC2", "space_group": "R-3m", "property": "plasma frequency and Fermi velocity", "method": {"name": "r²SCAN", "program": "The DFT code and BoltzTraP2 26.3.1", "known_error": "In our tests on 28 metals, its plasma frequencies missed the measured ones by 13% in the median and were mostly too high, most of all in the magnets Fe and FeSn, at 1.7 and 2.6 times the measured."}, "notes": ["BoltzTraP2 interpolated the bands from 1030 irreducible k-points. The sums over the Fermi surface are at 300 K, without spin–orbit coupling. The plasma frequency is Drude's, unscreened. All electrons are taken to have one mean free path λ, which isn't calculated. Correlations that make electrons heavier are left out."], "structure": {"cell": {"a": 5.141, "c": 21.063}, "sites": [["Ca", "3a", 0, 0, 0], ["Ca", "6c", 0, 0, 0.146], ["Ni", "18h", 0.1642, 0.8358, 0.3928], ["Pt", "3b", 0, 0, 0.5], ["C", "6c", 0, 0, 0.3306]], "relaxed_in": "r²SCAN", "starting_structure": "a guess, made by putting other elements into another crystal's structure, and relaxing or resizing it with learned potentials"}, "values": {"plasma_frequency_eV": 2.06, "rms_fermi_velocity_1e5_m_per_s": 2.76, "resistivity_times_mean_free_path_1e-16_ohm_m2": 35.6, "lowest_plasma_frequency_eV": 2.04, "highest_plasma_frequency_eV": 2.12, "resistivity_times_mean_free_path_along_best_axis_1e-16_ohm_m2": 35.1, "resistivity_times_mean_free_path_along_worst_axis_1e-16_ohm_m2": 36.6}, "ground_state": {"method": "r²SCAN", "program": "dft", "energy_above_hull_meV_per_atom": 0, "magnetic_order": "none"}, "notes_on_the_results": {"notes": ["The plasma frequency is 2.04 eV in the ab plane and 2.12 along c, with a root mean square of 2.06. On their own k-mesh, these sums have 0.29 states per eV and atom at the Fermi level.", "The resistivity times λ is 35.1 × 10⁻¹⁶ Ω m² in the ab plane and 36.6 along c, with a harmonic mean of 35.6."]}, "run_times": {"this_property": ["r²SCAN single point with band energies (12 atoms, 320 k-points, bands at 58 k-points): 25 s on 4 vCPUs (AMD EPYC).", "r²SCAN single point with band energies, 6 runs (12 atoms, 320 k-points): from 13 s (bands at 144 k-points) to 30 s (bands at 1,030 k-points) on 16 vCPUs (AMD EPYC), summing to 2.2 min.", "BoltzTraP2, band interpolation and Boltzmann transport, 4 runs (12 atoms): from 2 s (5 bands, 58 irreducible k-points) to 7 s (6 bands, 1,030 irreducible k-points) on 4 vCPUs (AMD EPYC), summing to 14 s.", "Together these used 38 vCPU-minutes."]}}